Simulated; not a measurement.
{"formula": "CaLaO(BO3)", "space_group": "Pnma", "property": "dielectric response", "method": {"name": "r²SCAN perturbation theory, at 0 K", "program": "dft", "known_error": "In our tests against measurements, in r²SCAN, electronic permittivities of main-group and closed-shell compounds were typically 4% too high (65 crystals), and static ones under 20 were 4% off (85, mostly measured at room temperature)."}, "notes": ["The indices and the reflectance, at normal incidence, hold well below the gap and above the vibrations, and the polarisability is by Clausius and Mossotti's relation. A single permittivity is a mean over directions, and the single index and the reflectance follow from the mean electronic permittivity. The principal indices are listed lowest first, and the birefringence is their spread.", "Tensors have x along a and y in the plane of a and b, and a Born tensor is that of the atom at its site's listed position, with a row for each direction of the field. An element's sites are numbered in the structure's order.", "The listed frequencies are harmonic, at Γ and transverse, with each degenerate set given once. Stability away from Γ wasn't calculated.", "The remaining notes are on the crystal's structure and ground state.", "The gap in r²SCAN is typically 20 to 30% too narrow, by our tests."], "structure": {"cell": {"a": 10.615, "b": 3.788, "c": 10.026}, "sites": [["Ca", "4c", 0.0764, 0.25, 0.1904], ["La", "4c", 0.1293, 0.25, 0.5802], ["B", "4c", 0.1875, 0.25, 0.872], ["O", "4c", 0.0621, 0.25, 0.8327], ["O", "4c", 0.2179, 0.25, 0.0065], ["O", "4c", 0.2813, 0.25, 0.7746], ["O", "4c", 0.4938, 0.25, 0.1072]], "relaxed_in": "r²SCAN", "starting_structure": "a guess, made by putting other elements into another crystal's structure, and relaxing or resizing it with learned potentials"}, "values": {"static_permittivity": 12.1, "electronic_permittivity": 3.19, "ionic_permittivity": 8.93, "refractive_index": 1.79, "principal_refractive_indices": [1.775, 1.781, 1.803], "birefringence": 0.027, "reflectance_below_the_gap": 0.08, "electronic_polarisability_Å3_per_formula_unit": 10.2, "static_permittivity_tensor": [[9.97, 0, 0], [0, 16.6, 0], [0, 0, 9.76]], "electronic_permittivity_tensor": [[3.17, 0, 0], [0, 3.15, 0], [0, 0, 3.25]], "born_charges_e": [{"site": "Ca", "mean": 2.44, "tensor": [[2.51, 0, -0.31], [0, 2.32, 0], [-0.44, 0, 2.47]]}, {"site": "La", "mean": 3.84, "tensor": [[3.56, 0, 0.46], [0, 4.42, 0], [0.38, 0, 3.56]]}, {"site": "B", "mean": 1.99, "tensor": [[2.61, 0, 0.58], [0, 0.31, 0], [0.33, 0, 3.05]]}, {"site": "O1", "mean": -1.89, "tensor": [[-2.49, 0, -0.39], [0, -1.3, 0], [-0.34, 0, -1.87]]}, {"site": "O2", "mean": -2.04, "tensor": [[-1.82, 0, -0.59], [0, -1.56, 0], [-0.34, 0, -2.74]]}, {"site": "O3", "mean": -1.88, "tensor": [[-2.16, 0, -0.01], [0, -1.23, 0], [0.1, 0, -2.26]]}, {"site": "O4", "mean": -2.47, "tensor": [[-2.22, 0, 0.17], [0, -2.97, 0], [0.17, 0, -2.21]]}], "infrared_active_frequencies_cm-1": [84, 99, 111, 127, 144, 168, 185, 187, 205, 236, 237, 240, 260, 264, 303, 303, 366, 436, 450, 453, 504, 573, 583, 601, 606, 744, 899, 902, 1173, 1189, 1254, 1301], "permittivity_that_each_adds": [0.04, 0.01, 2.5, 0.14, 0.05, 0.18, 0.48, 0.2, 0.67, 1.43, 0.32, 0.52, 0.33, 0.0, 0.37, 0.16, 0.62, 0.3, 0.23, 0.01, 0.01, 0.0, 0.0, 0.0, 0.0, 0.03, 0.0, 0.0, 0.12, 0.13, 0.04, 0.02], "other_optical_frequencies_cm-1": [60, 72, 80, 100, 101, 109, 111, 112, 116, 125, 132, 134, 157, 172, 184, 188, 199, 201, 202, 220, 237, 239, 241, 242, 244, 251, 271, 309, 330, 349, 364, 367, 413, 413, 496, 506, 583, 584, 605, 610, 743, 744, 744, 900, 903, 1175, 1218, 1252, 1262], "highest_polar_longitudinal_frequency_cm-1": 1323}, "ground_state": {"method": "r²SCAN", "program": "dft", "energy_above_hull_meV_per_atom": 29, "magnetic_order": "none"}, "notes_on_the_results": {"notes": ["Of the 8.93 that the ions add to the mean permittivity, 2.50 comes from the vibration at 111 cm⁻¹ (kinetic energy 70% O and 25% Ca) and 1.43 from that at 236 cm⁻¹ (67% O, 14% Ca and 10% La). The polar vibrations' mean frequency, weighted by what each adds and taken over inverse squares, is 168 cm⁻¹.", "The lowest optical vibration's kinetic energy is 79% La and 16% O, and the highest one's 73% B and 27% O.", "The structure's symmetry forbids piezoelectricity."]}, "run_times": {"this_property": ["r²SCAN DFPT Γ-point phonons, permittivity and Born charges with their ground state (28 atoms, 24 k-points, further k-points of its own for the field's response): 54 s on 16 vCPUs (AMD EPYC)."]}}